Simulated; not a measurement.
{"series": "Diffusion of Co as an interstitial along grain boundaries of TiN (rock salt)", "what_changes": "the boundary", "about": "These values are gathered from the members' own records, and the series may have further members that aren't given here. A pair of members is compared in the methods that have both. The methods disagree on it if two put it in opposite orders, each by more than any stated margin, and it's otherwise too close to tell if one is within that margin. Signs are counted likewise. A percentage is null where the mean size is within the margin. Agreement between methods doesn't show that they're right.", "quantities": [{"quantity": "migration barrier in the easiest direction, in eV", "methods_and_checks": ["r²SCAN forms and saddles in the DFT code, from a learned potential's search, with the other methods as single points on those structures, scaled to their own lattices. They're at 0 K, with one defect in a small periodic cell. Each migration barrier counts from the lowest state in its own cell, so a boundary that binds the mover can have a higher one than the crystal and still carry more. A migration barrier leaves out the cost of forming the defect. No antisites were sought. Too few measurements could be compared to pass or fail our migration barriers in conducting compounds. The mean error of r²SCAN was 1.56 eV for 3 loosely measured activation energies of guests in films of TiN (205% of their size, with all of ours too high). Such measurements disagree widely, and a film may have open gaps between its grains."], "members": [{"member": "Σ3 (111)[1-10] symmetric tilt boundary", "note": "For Co as an interstitial, at the boundary: its lowest form also has Ti of the clean cell over 0.7 Å from any site, as when the guest pushes an atom aside or takes its place.", "r²SCAN": 0.74, "PBEsol": 0.83, "RPBE": 0.78}, {"member": "Σ5 (210)[001] symmetric tilt boundary", "r²SCAN": 0.96}, {"member": "Σ5 (310)[001] symmetric tilt boundary", "r²SCAN": 2.93, "PBEsol": 3.23, "RPBE": 2.71}, {"member": "Σ13 (510)[001] symmetric tilt boundary", "r²SCAN": 1.34, "PBEsol": 0.93, "RPBE": 0.87}, {"member": "Σ3 (112)[1-10] symmetric tilt boundary", "r²SCAN": 2.69, "PBEsol": 3.09, "RPBE": 2.76}]}, {"quantity": "segregation energy of the lowest state, in eV (negative where it's bound)", "methods_and_checks": ["r²SCAN forms and saddles in the DFT code, from a learned potential's search, with the other methods as single points on those structures, scaled to their own lattices. They're at 0 K, with one defect in a small periodic cell. Each migration barrier counts from the lowest state in its own cell, so a boundary that binds the mover can have a higher one than the crystal and still carry more. A migration barrier leaves out the cost of forming the defect. No antisites were sought. Too few measurements could be compared to pass or fail our migration barriers in conducting compounds. The mean error of r²SCAN was 1.56 eV for 3 loosely measured activation energies of guests in films of TiN (205% of their size, with all of ours too high). Such measurements disagree widely, and a film may have open gaps between its grains. The perfect crystal's energy, from which a segregation energy counts, is corrected to a cell of 432 sites, by r²SCAN's change there, in every method. "], "members": [{"member": "Σ3 (111)[1-10] symmetric tilt boundary", "note": "For Co as an interstitial, at the boundary: its lowest form also has Ti of the clean cell over 0.7 Å from any site, as when the guest pushes an atom aside or takes its place.", "r²SCAN": -0.08, "PBEsol": -0.14, "RPBE": -0.19}, {"member": "Σ5 (210)[001] symmetric tilt boundary", "r²SCAN": -5.45, "PBEsol": -5.56, "RPBE": -5.03}, {"member": "Σ5 (310)[001] symmetric tilt boundary", "r²SCAN": -5.24, "PBEsol": -5.55, "RPBE": -5.01}, {"member": "Σ13 (510)[001] symmetric tilt boundary", "r²SCAN": -5.48, "PBEsol": -5.21, "RPBE": -4.71}, {"member": "Σ3 (112)[1-10] symmetric tilt boundary", "r²SCAN": -5.4, "PBEsol": -5.81, "RPBE": -5.23}], "agreement": {"margin": 0.05, "PBEsol against r²SCAN": {"on_each_member's_sign": {"agree": 5, "disagree": 0}, "on_each_pair's_order": {"agree": 5, "disagree": 2, "too_close_to_tell": 3}, "mean_difference": -0.124, "mean_absolute_difference_as_percent_of_the_mean_size": 5.4, "mean_absolute_difference_in_changes_between_members_as_percent_of_their_mean_size": 14.6}, "RPBE against r²SCAN": {"on_each_member's_sign": {"agree": 5, "disagree": 0}, "on_each_pair's_order": {"agree": 5, "disagree": 2, "too_close_to_tell": 3}, "mean_difference": 0.296, "mean_absolute_difference_as_percent_of_the_mean_size": 7.9, "mean_absolute_difference_in_changes_between_members_as_percent_of_their_mean_size": 18.3}}}, {"quantity": "migration barrier in the easiest direction less the perfect crystal's, in eV", "methods_and_checks": ["r²SCAN forms and saddles in the DFT code, from a learned potential's search, with the other methods as single points on those structures, scaled to their own lattices. They're at 0 K, with one defect in a small periodic cell. Each migration barrier counts from the lowest state in its own cell, so a boundary that binds the mover can have a higher one than the crystal and still carry more. A migration barrier leaves out the cost of forming the defect. No antisites were sought. Too few measurements could be compared to pass or fail our migration barriers in conducting compounds. The mean error of r²SCAN was 1.56 eV for 3 loosely measured activation energies of guests in films of TiN (205% of their size, with all of ours too high). Such measurements disagree widely, and a film may have open gaps between its grains."], "members": [{"member": "Σ3 (111)[1-10] symmetric tilt boundary", "note": "For Co as an interstitial, at the boundary: its lowest form also has Ti of the clean cell over 0.7 Å from any site, as when the guest pushes an atom aside or takes its place.", "r²SCAN": -0.4, "PBEsol": -0.3, "RPBE": -0.22}, {"member": "Σ5 (210)[001] symmetric tilt boundary", "r²SCAN": -0.18}, {"member": "Σ5 (310)[001] symmetric tilt boundary", "r²SCAN": 1.79, "PBEsol": 2.11, "RPBE": 1.71}, {"member": "Σ13 (510)[001] symmetric tilt boundary", "r²SCAN": 0.2, "PBEsol": -0.2, "RPBE": -0.13}, {"member": "Σ3 (112)[1-10] symmetric tilt boundary", "r²SCAN": 1.55, "PBEsol": 1.97, "RPBE": 1.76}]}, {"quantity": "activation energy of that mover's dilute flux in the easiest direction less the perfect crystal's, in eV (with the segregation energy counted)", "methods_and_checks": ["r²SCAN forms and saddles in the DFT code, from a learned potential's search, with the other methods as single points on those structures, scaled to their own lattices. They're at 0 K, with one defect in a small periodic cell. Each migration barrier counts from the lowest state in its own cell, so a boundary that binds the mover can have a higher one than the crystal and still carry more. A migration barrier leaves out the cost of forming the defect. No antisites were sought. Too few measurements could be compared to pass or fail our migration barriers in conducting compounds. The mean error of r²SCAN was 1.56 eV for 3 loosely measured activation energies of guests in films of TiN (205% of their size, with all of ours too high). Such measurements disagree widely, and a film may have open gaps between its grains. The perfect crystal's energy, from which a segregation energy counts, is corrected to a cell of 432 sites, by r²SCAN's change there, in every method. "], "members": [{"member": "Σ3 (111)[1-10] symmetric tilt boundary", "note": "For Co as an interstitial, at the boundary: its lowest form also has Ti of the clean cell over 0.7 Å from any site, as when the guest pushes an atom aside or takes its place.", "r²SCAN": -0.48, "PBEsol": -0.44, "RPBE": -0.4}, {"member": "Σ5 (210)[001] symmetric tilt boundary", "r²SCAN": -5.63, "PBEsol": -5.52, "RPBE": -4.94}, {"member": "Σ5 (310)[001] symmetric tilt boundary", "r²SCAN": -3.45, "PBEsol": -3.44, "RPBE": -3.31}, {"member": "Σ13 (510)[001] symmetric tilt boundary", "r²SCAN": -5.28, "PBEsol": -5.41, "RPBE": -4.84}, {"member": "Σ3 (112)[1-10] symmetric tilt boundary", "r²SCAN": -3.86, "PBEsol": -3.84, "RPBE": -3.47}], "agreement": {"margin": 0.05, "PBEsol against r²SCAN": {"on_each_member's_sign": {"agree": 5, "disagree": 0}, "on_each_pair's_order": {"agree": 10, "disagree": 0}, "mean_difference": 0.01, "mean_absolute_difference_as_percent_of_the_mean_size": 1.7, "mean_absolute_difference_in_changes_between_members_as_percent_of_their_mean_size": 4.2}, "RPBE against r²SCAN": {"on_each_member's_sign": {"agree": 5, "disagree": 0}, "on_each_pair's_order": {"agree": 10, "disagree": 0}, "mean_difference": 0.348, "mean_absolute_difference_as_percent_of_the_mean_size": 9.3, "mean_absolute_difference_in_changes_between_members_as_percent_of_their_mean_size": 12.5}}}]}